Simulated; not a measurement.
{"formula": "Zr3Ni2Ga6", "space_group": "Pmmn", "property": "plasma frequency and Fermi velocity", "method": {"name": "r²SCAN", "program": "The DFT code and BoltzTraP2 26.3.1", "known_error": "In our tests on 28 metals, its plasma frequencies missed the measured ones by 13% in the median and were mostly too high, most of all in the magnets Fe and FeSn, at 1.7 and 2.6 times the measured."}, "notes": ["BoltzTraP2 interpolated the bands from 3328 irreducible k-points. The sums over the Fermi surface are at 300 K, without spin–orbit coupling. The plasma frequency is Drude's, unscreened. All electrons are taken to have one mean free path λ, which isn't calculated. Correlations that make electrons heavier are left out.", "These are the figures of the magnetic order that is given, and can change much with that order."], "caution": "The crystal's structure or ground state is in some doubt; see the notes after the results.", "values": {"plasma_frequency_eV": 1.88, "rms_fermi_velocity_1e5_m_per_s": 2.52, "resistivity_times_mean_free_path_1e-16_ohm_m2": 37.9, "lowest_plasma_frequency_eV": 1.64, "highest_plasma_frequency_eV": 2.24, "resistivity_times_mean_free_path_along_best_axis_1e-16_ohm_m2": 27.6, "resistivity_times_mean_free_path_along_worst_axis_1e-16_ohm_m2": 47.2}, "structure": {"origin_choice": 2, "cell": {"a": 5.359, "b": 8.621, "c": 7.634}, "sites": [["Zr", "2a", 0.25, 0.25, 0.2345], ["Zr", "4e", 0.25, 0.5343, 0.648], ["Ni", "4c", 0, 0, 0], ["Ga", "2a", 0.25, 0.25, 0.8777], ["Ga", "2b", 0.25, 0.75, 0.9345], ["Ga", "4e", 0.25, 0.5658, 0.2534], ["Ga", "4f", 0.0106, 0.25, 0.556]], "relaxed_in": "r²SCAN", "starting_structure": "a guess, made by putting other elements into another crystal's structure, and relaxing or resizing it with learned potentials"}, "ground_state": {"method": "r²SCAN", "program": "dft", "energy_above_hull_meV_per_atom": 63, "magnetic_order": "antiferromagnetic", "kind_of_order_is_decided_in_this_method": false}, "notes_on_the_results": {"notes": ["The plasma frequency is 2.24 eV along a, 1.69 along c and 1.64 along b, with a root mean square of 1.88. On their own k-mesh, these sums have 0.34 states per eV and atom at the Fermi level.", "The resistivity times λ is 27.6 × 10⁻¹⁶ Ω m² along a, 46.1 along b and 47.2 along c, with a harmonic mean of 37.9.", "The remaining notes are on the crystal's structure and ground state.", "The magnetic order is undecided, since the lowest states are too close to rank with confidence. DFT often gives a metal weak moments that the real one lacks, so this one's may not be real."]}, "run_times": {"this_property": ["r²SCAN single point with band energies, 17 runs (22 atoms, 240 k-points, spin-polarised): from 92 s to 4.6 min (both of those: bands at 320 k-points) on 16 vCPUs, summing to 51 min.", "BoltzTraP2, band interpolation and Boltzmann transport, 4 runs (22 atoms, 20 bands): from 4 s (171 irreducible k-points) to 10 s (1,197 irreducible k-points) on 4 vCPUs (AMD EPYC), summing to 25 s.", "BoltzTraP2, band interpolation and Boltzmann transport (22 atoms, 20 bands, 3,328 irreducible k-points): 36 s on 32 vCPUs (AMD EPYC).", "Together these used 14 vCPU-hours."]}}